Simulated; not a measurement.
{"formula": "BaMnGeS4", "space_group": "Fdd2", "property": "orbital make-up of the electronic states", "method": {"name": "r²SCAN+rVV10, with Löwdin's projections of the states", "program": "our DFT code", "known_error": "In our tests on 61 crystals, our DFT code and VASP agreed within 0.05 eV on a centre and 1 point on a share nine times in ten, but another choice of orbitals often changes a share by 10 to 60% of itself, and typically moves a centre by 0.1 eV, or by 0.3 for an early metal's d and 0.7 for a metal's p."}, "notes": ["Our DFT code projects the states on free atoms' orbitals, made orthogonal by Löwdin's method, and our own script averages over energy, so counts and shares are approximate.", "A shell's centre is the mean energy of the middle 80% of its filled states, over all its element's atoms, and its marks are the means around their 10% and 90% points. Its count includes its share of the bonds, so a formally empty shell has one too.", "Energies are from the valence-band top, and states are counted down to −12 eV, or −17 for Ba 5p, Ge 4s, Ge 4p and S 3p. A shell may have gaps between its marks, so its centre is a mean and needn't be a level. Weight in a distant band can pull a mark far out, and the centre too.", "The shares of the highest filled and the lowest empty state are means over any states that are degenerate with them. Those within 0.3 eV can differ, since a flatter band nearby can outweigh that state.", "The rest of the states lies in shells that aren't named, such as most elements' outer s, or in no orbital, as between the atoms. Most metals' empty p shells aren't projected on, so their neighbours' counts and shares take in part of that weight.", "The empty d shell of Ba is projected on for the shares, and not for the counts.", "The d shell of Ba is wide enough to take in part of the neighbours' states, so its weight in the filled states can be too high.", "These states are calculated without spin–orbit coupling, which would split Ba 5p.", "The remaining notes are on the crystal's structure and ground state.", "Without a U, the gap in r²SCAN+rVV10 of a compound with moments on an open d shell can be several times too narrow.", "r²SCAN+rVV10 can choose the wrong magnetic order, or give one to a crystal that really has none."], "structure": {"cell": {"a": 21.155, "b": 21.721, "c": 12.515}, "sites": [["Ba", "8a", 0, 0, 0], ["Ba", "8a", 0, 0, 0.4917], ["Ba", "16b", 0.0029, 0.2487, 0.9958], ["Mn", "16b", 0.0757, 0.3743, 0.2852], ["Mn", "16b", 0.1112, 0.3764, 0.7528], ["Ge", "16b", 0.0684, 0.1252, 0.2069], ["Ge", "16b", 0.1114, 0.1252, 0.7479], ["S", "16b", 0.0264, 0.3749, 0.6293], ["S", "16b", 0.0309, 0.1239, 0.8602], ["S", "16b", 0.049, 0.1265, 0.38], ["S", "16b", 0.0521, 0.3753, 0.0999], ["S", "16b", 0.1181, 0.0459, 0.6355], ["S", "16b", 0.1174, 0.2056, 0.6379], ["S", "16b", 0.1199, 0.0446, 0.1399], ["S", "16b", 0.1204, 0.2047, 0.1376]], "relaxed_in": "r²SCAN+rVV10", "starting_structure": "a guess, made by putting other elements into another crystal's structure, and relaxing or resizing it with learned potentials"}, "values": {"filled_shells": {"Ba 5p": {"electrons_per_atom": 6.0, "centre_eV": -12.06, "lower_mark_eV": -12.9, "upper_mark_eV": -11.4}, "Mn 3d": {"electrons_per_atom": 5.3, "centre_eV": -2.3, "lower_mark_eV": -3.7, "upper_mark_eV": -0.5}, "Ge 4s": {"electrons_per_atom": 1.2, "centre_eV": -10.15, "lower_mark_eV": -14.2, "upper_mark_eV": -6.8}, "Ge 4p": {"electrons_per_atom": 2.2, "centre_eV": null, "lower_mark_eV": null, "upper_mark_eV": -2.9}, "S 3p": {"electrons_per_atom": 4.9, "centre_eV": -2.34, "lower_mark_eV": -4.9, "upper_mark_eV": -0.8}}, "shares_within_0.3_eV_of_the_valence_band_top_percent": {"S 3p": 64, "Mn 3d": 30, "Ba 5d": 2, "Ge 4p": 1, "the rest": 4}, "shares_within_0.3_eV_of_the_conduction_band_bottom_percent": {"Mn 3d": 37, "S 3p": 23, "Ge 4s": 19, "Ba 5d": 9, "Ge 4p": 2, "the rest": 11}, "shares_of_the_highest_filled_state_percent": {"S 3p": 69, "Mn 3d": 27, "Ba 5d": 1, "the rest": 3}, "shares_of_the_lowest_empty_state_percent": {"S 3p": 24, "Mn 3d": 24, "Ge 4s": 23, "Ba 5d": 18, "Ge 4p": 1, "the rest": 11}}, "ground_state": {"method": "r²SCAN+rVV10", "program": "our DFT code", "energy_above_hull_meV_per_atom": 0, "magnetic_order": "antiferromagnetic"}, "notes_on_the_results": {"notes": ["Part of Ge 4p lies far down, among the s bands, which pull its lower mark down to −12.8 eV, and can pull its centre too, which comes out at −6.56 eV, so neither is given as a value.", "The highest energy at which Ba 5p holds most of the states is −11.30 eV, and the next band begins 3.75 eV above that."]}, "run_times": {"this_property": ["Our DFT code, r²SCAN+rVV10 single point with density of states, 2 runs (56 atoms, 3×3×3 k-mesh, 6×6×6 k-mesh for the density of states, spin-polarised): 20 to 32 min each on 16 vCPUs.", "Of these, the runs added for the analysis of the shells (methods run: r²SCAN+rVV10) used 5.4 vCPU-hours.", "Of these, the runs added for the analysis of the band edges (methods run: r²SCAN+rVV10) used 8.6 vCPU-hours.", "A calculation may also rest on runs that weren't added for it."]}}